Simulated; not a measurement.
{"series": "A film of polar (Pca2₁) Hf₀.₅Zr₀.₅O₂ (001), 8 cation planes thick, at the polar bulk's lattice, between Nb(110) electrodes, polarised upwards, with one O moved from the film's outermost layer into the electrode", "what_changes": "the defect's depth, from the bottom", "about": "These values are gathered from the members' own records, and the series may have further members that aren't given here. A pair of members is compared in the methods that have both. The methods disagree on it if two put it in opposite orders, each by more than any stated margin, and it's otherwise too close to tell if one is within that margin. Signs are counted likewise. A percentage is null where the mean size is within the margin. Agreement between methods doesn't show that they're right.", "quantities": [{"quantity": "the energy to make the defect, in eV", "methods_and_checks": ["Each is a shorted, periodic stack at 0 K, relaxed in r²SCAN+rVV10 in VASP from one domain, with interfaces that the learned potential PET-MAD proposed. The other methods are single points on that structure. The electrodes are strained onto the film, by amounts and in cells that can differ between members. An alloy is one ordered arrangement. A stack with an electrode of pure Fe, Co or Ni has collinear spin, and any other has no spin, even if it's magnetic. A defect can trade electrons with the electrodes, and a charged one is then a sheet of charge, which can cost more than a dilute one would. Against measurements of which electrode takes more oxygen from Hf₀.₅Zr₀.₅O₂, three of four pairs are in the right order, which just misses our mark. TiN rightly comes before RuO₂, Mo and Pt, but W wrongly comes after Pt, by 0.3 eV (9%). Faces of nearly the same energy can have very different barriers, and the search can miss a lower one. Between HfO₂, Hf₀.₅Zr₀.₅O₂ and ZrO₂ on one electrode, beyond the usual shift between those films, 30% of the barriers differed by over 0.25 eV (14% of their mean), and the worst by 2.5 eV, which can reverse the change on switching. So such a difference may come from the face that was found, and not from the film or electrode."], "members": [{"member": "at the bottom face", "note": "There is one in 79 Å², and the emptied site is -1.6 Å above the bottom cation plane and the atom is -3.8 Å above the bottom cation plane.", "r²SCAN+rVV10": 0.96, "PBEsol": 0.85, "LDA": 0.65, "RPBE": 1.37}, {"member": "at the top face", "note": "There is one in 79 Å², and the emptied site is 18.6 Å above the bottom cation plane and the atom is 21.1 Å above the bottom cation plane.", "r²SCAN+rVV10": 0.79, "PBEsol": 0.66, "LDA": 0.56, "RPBE": 0.93}], "agreement": {"margin": 0.05, "all methods": {"on_each_member's_sign": {"agree": 2, "disagree": 0}, "on_each_pair's_order": {"agree": 1, "disagree": 0}}, "PBEsol against r²SCAN+rVV10": {"on_each_member's_sign": {"agree": 2, "disagree": 0}, "on_each_pair's_order": {"agree": 1, "disagree": 0}, "mean_difference": -0.12, "mean_absolute_difference_as_percent_of_the_mean_size": 13.7, "mean_absolute_difference_in_changes_between_members_as_percent_of_their_mean_size": 11.8}, "LDA against r²SCAN+rVV10": {"on_each_member's_sign": {"agree": 2, "disagree": 0}, "on_each_pair's_order": {"agree": 1, "disagree": 0}, "mean_difference": -0.27, "mean_absolute_difference_as_percent_of_the_mean_size": 30.9, "mean_absolute_difference_in_changes_between_members_as_percent_of_their_mean_size": 47.1}, "RPBE against r²SCAN+rVV10": {"on_each_member's_sign": {"agree": 2, "disagree": 0}, "on_each_pair's_order": {"agree": 1, "disagree": 0}, "mean_difference": 0.275, "mean_absolute_difference_as_percent_of_the_mean_size": 31.4, "mean_absolute_difference_in_changes_between_members_as_percent_of_their_mean_size": 158.8}}}]}